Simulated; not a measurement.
{"material": "P4/nmm ZrSiSe(001) on Fd-3m MgAl₂O₄(100)", "family": "metals on semiconductors and insulators", "design": {"substrate": "MgAl2O4", "film": "ZrSiSe", "fit": 1}, "method": "One abrupt interface between two stoichiometric slabs in vacuum, at 0 K, with the film strained to the substrate. Indices are on the axes of each space group's standard setting. Each crystal was relaxed beforehand in r²SCAN+rVV10 in VASP. The learned potential PET-MAD ranked its faces and endings, and with D3 chose the arrangement, and but for magnetic metals and some other magnets set the film's thinning and inner displacements and each slab's far face, which DFT holds as they are. r²SCAN+rVV10 in our DFT code (PAW, 480 eV, dipole correction) relaxed up to 6 Å on each side of the interface, and the same atoms of each slab alone, for up to three pairs of endings. The values are those of the pair with the highest work of separation less the cost of its two cuts, which is the potential's less what the bare slabs gain in DFT. That pair's bare substrate is then looked up in a table, made once beforehand, of the slabs that this library's calculations relaxed for the same cut of that face. The lowest in the same cell and on the same k-mesh is taken, unless one on another mesh, or in a smaller cell that tiles this one, is clearly lower. Any with more paired anions is passed over. The table's slab is run as it stands, in this cell and on this k-mesh, and here it's 0.78 J/m² lower than the search's own. So the work of separation, the substrate's bare levels and the dipole are that slab's. The bare film is the search's own, and may not be its lowest. The film is then joined to that slab again, as it is wherever under 0.5 J/m² of work is left. On that build the new cell ends 0.16 J/m² below the first, so it's reported, and its positions from the learned potential are that placing's. The single points of both bare slabs are then that build's too, as are the bulk runs that line the slabs up. HSE06's edges are from an earlier build, and keep the places that they have there against the middle of r²SCAN+rVV10's gap. Band edges are those of the unstrained bulk crystals in HSE06, plus any spin–orbit shift, lined up by the atoms' potentials in each slab's middle, and followed to the interface along any field there.", "check_against_measurements": {"summary": "The barriers were compared with published measurements on 249 pairs, whatever face was measured and with a pair's two barriers related by its measured gap, and were 0.45 eV off for electrons and 0.53 for holes (root mean square), with the largest misses on wide gaps. Their differences between two substrates under one metal beat predicting none, though for electrons only narrowly without the gaps of over 5 eV, but those between two metals on one substrate didn't: they were 0.44 eV off against 0.38, though 70% of those measured at 0.2 eV or more had the right sign. The works were compared with those of 62 pairs, mostly from liquid drops on ceramics or glass and then raised by 28% (the median by which the solid metals' calculated surface energies exceed their liquids' measured surface tensions), and were 0.76 J/m² too high on average, most of all on nitrides, SiC and diamond, and their differences were worse than predicting none (1.04 against 0.54 J/m²). The dipole is unchecked. Where two metals' barriers were calculated to differ by 0.65 eV or more, the measured difference was typically a third of that, so a ranking of metals is the calculation's, and may not hold in real contacts. The 25 electron barriers that were calculated at 0.6 eV or less, with 1.5 eV or more for holes, were 0.5 eV too low on average. About a fifth of the library was added after this comparison: most of its magnets, ordered alloys and semimetals, every crystal of over 24 atoms, and those with Pr, Nd or a noble gas. Eleven electron barriers with those metals, seven of them Cr's, were then 0.77 eV off, or 0.43 without Cr on BN, which was 2.2 eV too low. Three more were stopped unfinished.", "properties": {"electron barrier": {"bar": "missed, with an error in a change of substrate of 0.63 eV, against a bar of 0.40 and 1.31 for predicting no change", "least_change_taken_as_resolved": "0.65 eV"}, "hole barrier": {"bar": "missed, with an error in a change of substrate of 0.80 eV, against a bar of 0.40 and 1.71 for predicting no change", "least_change_taken_as_resolved": "0.8 eV"}}, "failed": {"a barrier's change between two metals on one substrate": "an error of 0.44 eV, against a bar of 0.40 and 0.38 for predicting no change", "work of separation": "an error in a change of 1.04 J/m², against a bar of 0.45 and 0.54 for predicting no change"}}, "known_limit": "Against measurements of liquid metals on crystals with a gap, this method's works of separation did worse than predicting no change. They are those of ideal, clean faces, and can be many times the measured ones, above all on diamond, SiC and nitrides. Our DFT code often warns that a k-mesh, which is shifted off Γ, lacks the crystal's symmetry. For 107 bulk crystals with that warning, the HSE06 gaps were within 0.1 eV of VASP's. Its effect on the slabs is untested.", "warnings": ["Nothing tests how far the two crystals would react in time, or whether this interface could be grown. Other faces, endings or oxygen contents can give very different values."], "caution": "Some of these results are doubtful; see the notes after them.", "substrate": {"formula": "MgAl2O4", "space_group": "Fd-3m", "lattice_lengths_A": [8.062, 8.062, 8.062], "face": "(100)", "cells_in_the_ending": 1, "outer_planes_before_relaxing": "AlO₂, Mg at 1.1 Å, Al₂O₄ at 2.1 Å (the cut goes through a plane of Al₂O₄, and leaves it partly filled, with AlO₂)", "on_the_relaxed_bare_face": "each element's outermost atom lies at a depth of 0.0 Å for O, 1.0 Å for Al and 1.2 Å for Mg", "hse06_gap_eV": 7.27, "r2scan_rvv10_gap_without_spin_orbit_coupling_eV": 6.23, "spin_orbit_coupling_included": false, "bare_ionisation_energy_eV": 8.95, "bare_electron_affinity_eV": 1.68}, "film": {"formula": "ZrSiSe", "space_group": "P4/nmm", "lattice_lengths_A": [3.61, 3.61, 8.538], "face": "(001)", "cells_in_the_ending": 1, "outer_planes_before_relaxing": "Se, Zr at 1.0 Å", "on_the_relaxed_bare_face": "each element's outermost atom lies at a depth of 0.0 Å for Se, 1.1 Å for Zr and 3.3 Å for Si", "note": "The lattice lengths are the unstrained crystal's, and the bare levels the strained film's.", "bare_work_function_eV": 4.92}, "fit": "5 cells of ZrSiSe(001) on 2 of MgAl₂O₄(100), with [2-10] along [001], in 65.0 Å² and 186 atoms; the film is strained by −0.1% and −0.1% in the plane and +0.2% along its normal", "values": {"electron_barrier_eV": null, "hole_barrier_eV": null, "work_of_separation_J_per_m2": null, "shortest_distance_across_A": null, "interface_dipole_eV": -0.12}, "standard_errors": {}, "definitions": {"electron_barrier_eV": "The substrate's conduction edge less the Fermi level.", "hole_barrier_eV": "The Fermi level less the substrate's valence edge.", "work_of_separation_J_per_m2": "The energy to part the interface into two relaxed slabs, with the film still strained.", "shortest_distance_across_A": "The shortest distance between an atom of the substrate and one of the film.", "interface_dipole_eV": "How far joining raises the film's levels against the substrate's, from where a common vacuum level puts them."}, "search": ["MgAl₂O₄ ends, before relaxing and in one cell of its face, in AlO₂, Mg at 1.1 Å, Al₂O₄ at 2.1 Å (the cut goes through a plane of Al₂O₄, and leaves it partly filled, with AlO₂)", "ZrSiSe ends, before relaxing and in one cell of its face, in Se, Zr at 1.0 Å"], "other_endings": [], "bonding": null, "structure": {"cell_A": [[5.7, 5.7, 0.0], [-5.7, 5.7, 0.0], [0.0, 0.0, 50.4]], "symbols": "O Al O Mg O O Al Al O O Mg O O Al Al O O Mg O O Al Al O O Mg O O Al Al O O Mg O O Al Al O O Mg O O Al Al O O Mg O O Al Al O O Mg O O Al Al O O Mg O Al O O Al O Mg O O Al Al O O Mg O O Al Al O O Mg O O Al Al O O Mg O O Al Al O O Mg O O Al Al O O Mg O O Al Al O O Mg O O Al Al O O Mg O O Al Al O O Mg O Al O Se Zr Si Si Zr Se Se Zr Si Si Zr Se Se Zr Si Si Zr Se Se Zr Si Si Zr Se Se Zr Si Si Zr Se Se Zr Si Si Zr Se Se Zr Si Si Zr Se Se Zr Si Si Zr Se Se Zr Si Si Zr Se Se Zr Si Si Zr Se", "substrate_atoms": 126, "positions_from_the_learned_potential_A": [[1.28, 3.2, 7.0], [-0.04, 3.94, 7.63], [4.09, 4.57, 7.55], [2.75, 3.1, 8.17], [-0.09, 1.12, 9.24], [0.09, 4.37, 9.37], [-1.52, 5.61, 9.28], [-4.35, 5.75, 9.61], [2.71, 4.44, 9.62], [-2.92, 6.97, 9.35], [0.01, 2.7, 10.41], [-4.14, 5.78, 11.41], [-1.61, 5.71, 11.29], [-2.83, 7.15, 11.44], [2.83, 4.28, 11.46], [-1.58, 8.55, 11.54], [1.57, 2.84, 11.56], [-0.06, 5.7, 12.46], [2.85, 4.12, 13.35], [-2.85, 7.28, 13.35], [1.43, 2.85, 13.46], [-1.43, 8.55, 13.46], [0.0, 1.58, 13.57], [-0.0, 9.82, 13.57], [-2.85, 5.7, 14.47], [-1.27, 8.55, 15.36], [1.27, 2.85, 15.36], [-0.0, 4.28, 15.47], [0.0, 1.43, 15.47], [-4.43, 5.7, 15.58], [-1.27, 5.7, 15.58], [2.85, 2.85, 16.48], [-0.0, 6.97, 17.38], [-0.0, 10.13, 17.38], [-1.43, 5.7, 17.49], [-4.28, 5.7, 17.49], [2.85, 4.43, 17.6], [-2.85, 6.97, 17.6], [-0.0, 8.55, 18.5], [-4.12, 5.7, 19.4], [-1.58, 5.7, 19.4], [-2.85, 7.13, 19.5], [2.85, 4.28, 19.5], [-1.58, 8.55, 19.61], [1.58, 2.85, 19.61], [0.0, 0.04, 20.5], [2.85, 4.09, 21.43], [-2.85, 7.28, 21.44], [1.39, 2.8, 21.54], [-1.39, 8.5, 21.54], [0.0, 1.63, 21.52], [0.0, 4.18, 21.65], [-2.85, 5.69, 22.45], [-1.32, 8.63, 23.5], [1.32, 2.93, 23.5], [0.0, 4.32, 23.45], [-1.36, 1.47, 24.66], [-4.26, 5.49, 23.9], [-1.44, 5.49, 23.9], [2.85, 3.84, 24.43], [0.0, 1.56, 25.64], [1.36, 1.47, 24.66], [-2.85, 7.67, 25.36], [1.28, 8.9, 7.0], [-0.04, 9.64, 7.63], [-1.61, 4.57, 7.55], [-2.95, 3.1, 8.17], [-0.09, 6.82, 9.24], [0.09, 10.07, 9.37], [4.18, 5.61, 9.28], [1.35, 5.75, 9.61], [-2.99, 4.44, 9.62], [2.79, 6.97, 9.35], [0.01, 8.4, 10.41], [1.56, 5.78, 11.41], [4.09, 5.71, 11.29], [2.87, 7.15, 11.44], [-2.87, 4.28, 11.46], [-1.58, 2.85, 11.54], [1.57, 8.54, 11.56], [5.64, 5.7, 12.46], [-2.85, 4.12, 13.35], [2.85, 7.28, 13.35], [1.43, 8.55, 13.46], [-1.43, 2.85, 13.46], [0.0, 7.28, 13.57], [-0.0, 4.12, 13.57], [2.85, 5.7, 14.47], [-1.27, 2.85, 15.36], [1.27, 8.55, 15.36], [-0.0, 9.98, 15.47], [-0.0, 7.13, 15.47], [1.27, 5.7, 15.58], [4.43, 5.7, 15.58], [2.85, 8.55, 16.48], [-0.0, 1.27, 17.38], [-0.0, 4.43, 17.38], [4.28, 5.7, 17.49], [1.43, 5.7, 17.49], [-2.85, 4.43, 17.6], [2.85, 6.97, 17.6], [0.0, 2.85, 18.5], [1.58, 5.7, 19.4], [4.12, 5.7, 19.4], [2.85, 7.13, 19.5], [-2.85, 4.28, 19.5], [-1.58, 2.85, 19.61], [1.58, 8.55, 19.61], [0.0, 5.74, 20.5], [-2.85, 4.09, 21.43], [2.85, 7.28, 21.44], [1.39, 8.5, 21.54], [-1.39, 2.8, 21.54], [0.0, 7.33, 21.52], [0.0, 9.88, 21.65], [2.85, 5.69, 22.45], [-1.32, 2.93, 23.5], [1.32, 8.63, 23.5], [0.0, 10.02, 23.45], [-1.36, 7.17, 24.66], [1.44, 5.49, 23.9], [4.26, 5.49, 23.9], [-2.85, 3.84, 24.43], [0.0, 7.26, 25.64], [1.36, 7.17, 24.66], [2.85, 7.67, 25.36], [-3.87, 6.56, 43.4], [5.25, 5.42, 42.27], [-4.44, 4.84, 40.12], [0.12, 1.42, 40.12], [-3.87, 6.55, 37.97], [5.25, 5.41, 36.93], [-3.87, 6.55, 34.76], [5.25, 5.41, 33.72], [-4.43, 4.84, 31.57], [0.13, 1.42, 31.57], [-3.86, 6.55, 29.42], [5.26, 5.41, 28.29], [-1.59, 2.0, 43.4], [1.83, 6.56, 42.27], [3.54, 5.98, 40.12], [2.4, 8.26, 40.12], [-1.59, 1.99, 37.97], [1.83, 6.55, 36.93], [-1.59, 1.99, 34.76], [1.83, 6.55, 33.72], [3.55, 5.98, 31.57], [2.41, 8.26, 31.57], [-1.58, 1.99, 29.42], [1.84, 6.55, 28.29], [2.97, 4.28, 43.4], [0.69, 3.14, 42.27], [2.4, 2.56, 40.12], [1.26, 4.84, 40.12], [2.97, 4.27, 37.97], [0.69, 3.13, 36.93], [2.97, 4.27, 34.76], [0.69, 3.13, 33.72], [2.41, 2.56, 31.57], [1.27, 4.84, 31.57], [2.98, 4.27, 29.42], [0.7, 3.13, 28.29], [-0.45, 5.42, 43.4], [-2.73, 4.28, 42.27], [-1.02, 3.7, 40.12], [-2.16, 5.98, 40.12], [-0.45, 5.41, 37.97], [-2.73, 4.27, 36.93], [-0.45, 5.41, 34.76], [-2.73, 4.27, 33.72], [-1.01, 3.7, 31.57], [-2.15, 5.98, 31.57], [-0.44, 5.41, 29.42], [-2.72, 4.27, 28.29], [0.69, 8.84, 43.4], [-1.59, 7.7, 42.27], [0.12, 7.13, 40.12], [-1.02, 9.4, 40.12], [0.69, 8.83, 37.97], [-1.59, 7.69, 36.93], [0.69, 8.83, 34.76], [-1.59, 7.69, 33.72], [0.12, 7.12, 31.57], [-1.01, 9.4, 31.57], [0.7, 8.83, 29.42], [-1.58, 7.69, 28.29]], "relaxed_positions_A": [[1.28, 3.2, 7.0], [-0.04, 3.94, 7.63], [4.09, 4.57, 7.55], [2.75, 3.1, 8.17], [-0.09, 1.12, 9.24], [0.09, 4.37, 9.37], [-1.52, 5.61, 9.28], [-4.35, 5.75, 9.61], [2.71, 4.44, 9.62], [-2.92, 6.97, 9.35], [0.01, 2.7, 10.41], [-4.14, 5.78, 11.41], [-1.61, 5.71, 11.29], [-2.83, 7.15, 11.44], [2.83, 4.28, 11.46], [-1.58, 8.55, 11.54], [1.57, 2.84, 11.56], [-0.06, 5.7, 12.46], [2.85, 4.12, 13.35], [-2.85, 7.28, 13.35], [1.43, 2.85, 13.46], [-1.43, 8.55, 13.46], [0.0, 1.58, 13.57], [0.0, 9.82, 13.57], [-2.85, 5.7, 14.47], [-1.27, 8.55, 15.36], [1.27, 2.85, 15.36], [0.0, 4.28, 15.47], [0.0, 1.43, 15.47], [-4.43, 5.7, 15.58], [-1.27, 5.7, 15.58], [2.85, 2.85, 16.48], [0.0, 6.97, 17.38], [0.0, 10.13, 17.38], [-1.43, 5.7, 17.49], [-4.28, 5.7, 17.49], [2.85, 4.43, 17.6], [-2.85, 6.97, 17.6], [0.0, 8.55, 18.5], [-4.12, 5.7, 19.4], [-1.58, 5.7, 19.4], [-2.85, 7.13, 19.5], [2.85, 4.28, 19.5], [-1.58, 8.55, 19.61], [1.58, 2.85, 19.61], [0.0, 0.05, 20.5], [2.85, 4.09, 21.43], [-2.85, 7.27, 21.44], [1.39, 2.8, 21.54], [-1.39, 8.5, 21.54], [-0.0, 1.64, 21.53], [-0.0, 4.19, 21.66], [-2.85, 5.68, 22.46], [-1.32, 8.64, 23.51], [1.32, 2.94, 23.5], [-0.01, 4.33, 23.45], [-1.36, 1.47, 24.63], [-4.26, 5.5, 23.9], [-1.44, 5.5, 23.91], [2.85, 3.85, 24.44], [-0.01, 1.57, 25.62], [1.35, 1.47, 24.64], [-2.86, 7.67, 25.36], [1.28, 8.9, 7.0], [-0.04, 9.64, 7.63], [-1.61, 4.57, 7.55], [-2.95, 3.1, 8.17], [-0.09, 6.82, 9.24], [0.09, 10.07, 9.37], [4.18, 5.61, 9.28], [1.35, 5.75, 9.61], [-2.99, 4.44, 9.62], [2.79, 6.97, 9.35], [0.01, 8.4, 10.41], [1.56, 5.78, 11.41], [4.09, 5.71, 11.29], [2.87, 7.15, 11.44], [-2.87, 4.28, 11.46], [-1.58, 2.85, 11.54], [1.57, 8.54, 11.56], [5.64, 5.7, 12.46], [-2.85, 4.12, 13.35], [2.85, 7.28, 13.35], [1.43, 8.55, 13.46], [-1.43, 2.85, 13.46], [0.0, 7.28, 13.57], [0.0, 4.12, 13.57], [2.85, 5.7, 14.47], [-1.27, 2.85, 15.36], [1.27, 8.55, 15.36], [0.0, 9.98, 15.47], [0.0, 7.13, 15.47], [1.27, 5.7, 15.58], [4.43, 5.7, 15.58], [2.85, 8.55, 16.48], [0.0, 1.27, 17.38], [0.0, 4.43, 17.38], [4.28, 5.7, 17.49], [1.43, 5.7, 17.49], [-2.85, 4.43, 17.6], [2.85, 6.97, 17.6], [0.0, 2.85, 18.5], [1.58, 5.7, 19.4], [4.12, 5.7, 19.4], [2.85, 7.13, 19.5], [-2.85, 4.28, 19.5], [-1.58, 2.85, 19.61], [1.58, 8.55, 19.61], [-0.0, 5.75, 20.5], [-2.85, 4.09, 21.42], [2.85, 7.28, 21.44], [1.4, 8.51, 21.54], [-1.4, 2.81, 21.54], [0.0, 7.34, 21.53], [0.0, 9.88, 21.66], [2.84, 5.69, 22.45], [-1.33, 2.95, 23.51], [1.33, 8.64, 23.52], [0.0, 10.03, 23.45], [-1.36, 7.18, 24.65], [1.44, 5.5, 23.9], [4.26, 5.49, 23.89], [-2.85, 3.86, 24.52], [0.0, 7.27, 25.64], [1.36, 7.17, 24.65], [2.86, 7.65, 25.37], [-3.86, 6.55, 43.36], [5.26, 5.41, 42.23], [-4.43, 4.84, 40.08], [0.13, 1.42, 40.08], [-3.86, 6.55, 37.93], [5.26, 5.41, 36.89], [-3.86, 6.55, 34.72], [5.26, 5.41, 33.68], [-4.43, 4.84, 31.52], [0.13, 1.42, 31.52], [-3.87, 6.56, 29.37], [5.25, 5.39, 28.25], [-1.58, 1.99, 43.36], [1.84, 6.55, 42.23], [3.55, 5.98, 40.08], [2.41, 8.26, 40.08], [-1.58, 1.99, 37.93], [1.84, 6.55, 36.89], [-1.58, 1.99, 34.72], [1.84, 6.55, 33.68], [3.55, 5.99, 31.53], [2.41, 8.26, 31.52], [-1.58, 1.99, 29.36], [1.84, 6.53, 28.29], [2.98, 4.27, 43.36], [0.7, 3.13, 42.23], [2.41, 2.56, 40.08], [1.27, 4.84, 40.08], [2.98, 4.27, 37.93], [0.7, 3.13, 36.89], [2.98, 4.27, 34.72], [0.7, 3.13, 33.68], [2.41, 2.56, 31.53], [1.27, 4.84, 31.54], [2.98, 4.27, 29.41], [0.71, 3.16, 28.26], [-0.44, 5.41, 43.36], [-2.72, 4.27, 42.23], [-1.01, 3.7, 40.08], [-2.15, 5.98, 40.08], [-0.44, 5.41, 37.93], [-2.72, 4.27, 36.89], [-0.44, 5.41, 34.72], [-2.72, 4.27, 33.68], [-1.01, 3.7, 31.52], [-2.16, 5.98, 31.52], [-0.44, 5.42, 29.38], [-2.72, 4.28, 28.17], [0.7, 8.83, 43.36], [-1.58, 7.69, 42.23], [0.13, 7.12, 40.08], [-1.01, 9.4, 40.08], [0.7, 8.83, 37.93], [-1.58, 7.69, 36.89], [0.7, 8.83, 34.72], [-1.58, 7.69, 33.68], [0.13, 7.12, 31.53], [-1.01, 9.4, 31.53], [0.7, 8.82, 29.38], [-1.59, 7.7, 28.33]], "largest_force_eV_per_A": 0.015}, "notes_on_the_results": {"warnings": ["MgAl₂O₄'s bare levels, and so the dipole, are those of its partly filled plane, and may be far from a real surface's. So may the line-up, where the crystals hardly bond.", "ZrSiSe has few states at its Fermi level, which its faces, strain or doping can therefore move, and it's calculated without spin–orbit coupling.", "The joined cell has rearranged, moving an atom of O in MgAl₂O₄ by 2.9 Å, and another search could end elsewhere.", "Alone, the slab of MgAl₂O₄ has rearranged, moving an atom of O by 2.8 Å, much as in the joined cell. Its bare levels are that slab's, and the work is measured against it.", "The comparison with measurements had each search's own bare slabs and joined cell, so it doesn't test a work that is found this way."], "why_null": "Values of electron_barrier_eV, hole_barrier_eV, work_of_separation_J_per_m2, shortest_distance_across_A and bonding that aren't known to be sound are left out."}, "run_times": ["structure search with the learned potential PET-MAD and D3 (186 atoms): 814 s on 16 vCPUs (AMD EPYC).", "r²SCAN+rVV10 potentials and edges of a bulk crystal in our DFT code (14 atoms): 4 s on 16 vCPUs (AMD EPYC).", "HSE06 band edges of a bulk crystal in our DFT code (14 atoms): 11 s on 16 vCPUs (Intel Xeon).", "r²SCAN+rVV10 relaxation of a slab in our DFT code, 3 runs (60 to 186 atoms): 30 to 342 s each on 16 vCPUs (AMD EPYC, Intel Xeon).", "r²SCAN+rVV10 single point of a slab in our DFT code (186 atoms): 796 s on 60 vCPUs (Intel Xeon).", "r²SCAN+rVV10 single point of a slab in our DFT code, 2 runs (60 to 126 atoms): 220 to 315 s each on 16 vCPUs (AMD EPYC).", "r²SCAN+rVV10 single point of the table's slab in our DFT code (126 atoms): 267 s on 16 vCPUs (Intel Xeon).", "r²SCAN+rVV10 single point of a slab in our DFT code, 2 runs (186 atoms): 488 to 752 s each on 60 vCPUs (Intel Xeon).", "r²SCAN+rVV10 single point of a slab in our DFT code (126 atoms): 384 s on 32 vCPUs (Intel Xeon).", "r²SCAN+rVV10 single point of a slab in our DFT code (60 atoms): 546 s on 16 vCPUs (Intel Xeon).", "potentials and band edges of a bulk crystal in our DFT code, in r²SCAN+rVV10 (14 atoms): 9 s on 16 vCPUs (AMD EPYC).", "search of a film's placings with the learned potential PET-MAD and D3 (186 atoms): 181 s on 16 vCPUs (AMD EPYC).", "r²SCAN+rVV10 relaxation of a slab in our DFT code (186 atoms): 223 s on 16 vCPUs (AMD EPYC).", "HSE06 band edges of MgAl₂O₄, at listed points and over the zone, in our DFT code (14 atoms): 17 s on 16 vCPUs (AMD EPYC)."]}